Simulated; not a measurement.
{"material": "C2/m Ga₄GeO₈(001) on F-43m InP(110)", "family": "junctions of semiconductors and insulators", "design": {"substrate": "InP", "film": "Ga4GeO8", "fit": 1}, "method": "One abrupt interface between two stoichiometric slabs in vacuum, at 0 K, with the film strained to the substrate. Indices are on the axes of each space group's standard setting. Each crystal was relaxed beforehand in r²SCAN+rVV10 in VASP. The learned potential PET-MAD ranked its faces and endings, and with D3 chose the arrangement, and but for magnetic metals and some other magnets set the film's thinning and inner displacements and each slab's far face, which DFT holds as they are. r²SCAN+rVV10 in our DFT code (PAW, 480 eV, dipole correction) relaxed up to 6 Å on each side of the interface, and the same atoms of each slab alone, for up to three pairs of endings. The values are those of the pair with the highest work of separation less the cost of its two cuts, which is the potential's less what the bare slabs gain in DFT. Band edges are those of the unstrained bulk crystals in HSE06, plus any spin–orbit shift from r²SCAN in VASP, lined up by the atoms' potentials in each slab's middle, and followed to the interface along any field there.", "check_against_measurements": {"summary": "The valence offsets were compared with published measurements on 103 pairs, whatever face was measured, and the conduction offsets on 40, many of them derived from measured gaps. They were 0.91 and 0.93 eV off (root mean square). Half of the valence offsets were within 0.38 eV, but 19 missed by over 1 eV, and the worst by 3.9 eV. Sorted afterwards, those with a face that is said to be made neutral by a partly filled plane, or with a warning of a field, did no better than predicting no change, and those with a gap of over 6 eV were about 1.2 eV off. The work and the dipole are unchecked. About a fifth of the library was added after this comparison: most of its magnets, ordered alloys and semimetals, every crystal of over 24 atoms, and those with Pr, Nd or a noble gas.", "properties": {"valence offset": {"bar": "missed, with a mean error in a change of 0.92 eV, against a bar of 0.35 and 1.76 for predicting no change", "least_change_taken_as_resolved": "0.95 eV"}, "conduction offset": {"bar": "missed, with a mean error in a change of 0.70 eV, against a bar of 0.35 and 1.42 for predicting no change", "least_change_taken_as_resolved": "0.95 eV"}}}, "known_limit": "Our DFT code often warns that a k-mesh, which is shifted off Γ, lacks the crystal's symmetry. For 107 bulk crystals with that warning, the HSE06 gaps were within 0.1 eV of VASP's. Its effect on the slabs is untested.", "warnings": ["Nothing tests how far the two crystals would react in time, or whether this interface could be grown. Other faces, endings or oxygen contents can give very different values."], "substrate": {"formula": "InP", "space_group": "F-43m", "lattice_lengths_A": [5.886, 5.886, 5.886], "face": "(110)", "cells_in_the_ending": 1, "outer_planes_before_relaxing": "InP, InP at 2.1 Å", "on_the_relaxed_bare_face": "each element's outermost atom lies at a depth of 0.0 Å for P and 0.7 Å for In", "hse06_gap_eV": 1.38, "r2scan_rvv10_gap_without_spin_orbit_coupling_eV": 1.06, "spin_orbit_coupling_included": true, "bare_ionisation_energy_eV": 5.62, "bare_electron_affinity_eV": 4.24}, "film": {"formula": "Ga4GeO8", "space_group": "C2/m", "lattice_lengths_A": [12.183, 3.007, 9.402], "face": "(001)", "cells_in_the_ending": 1, "outer_planes_before_relaxing": "O, Ga at 0.8 Å, GaO at 1.3 Å, O at 1.9 Å", "on_the_relaxed_bare_face": "each element's outermost atom lies at a depth of 0.0 Å for O, 0.9 Å for Ga and 3.5 Å for Ge", "note": "The lattice lengths are the unstrained crystal's, and the bare levels the strained film's.", "hse06_gap_eV": 4.25, "r2scan_rvv10_gap_without_spin_orbit_coupling_eV": 3.02, "spin_orbit_coupling_included": true, "bare_ionisation_energy_eV": 9.01, "bare_electron_affinity_eV": 4.76}, "fit": "4 cells of Ga₄GeO₈(001) on 3 of InP(110), with [010] along [001], in 73.5 Å² and 222 atoms; the film is strained by +2.5% and −2.1% in the plane and −0.1% along its normal", "values": {"valence_offset_eV": -2.61, "conduction_offset_eV": 0.26, "work_of_separation_J_per_m2": 0.74, "shortest_distance_across_A": 1.66, "interface_dipole_eV": 0.78, "alignment": "straddling (type I), with the lower conduction edge in InP and the higher valence edge in InP"}, "standard_errors": {}, "definitions": {"valence_offset_eV": "The film's valence edge less the substrate's.", "conduction_offset_eV": "The film's conduction edge less the substrate's.", "work_of_separation_J_per_m2": "The energy to part the interface into two relaxed slabs, with the film still strained.", "shortest_distance_across_A": "The shortest distance between an atom of the substrate and one of the film.", "interface_dipole_eV": "How far joining raises the film's levels against the substrate's, from where a common vacuum level puts them."}, "search": ["the learned potential PET-MAD, with D3's dispersion, relaxed 32 placings, and has a work of separation of 0.74 J/m² for this one", "InP ends, before relaxing and in one cell of its face, in InP, InP at 2.1 Å", "Ga₄GeO₈ ends, before relaxing and in one cell of its face, in O, Ga at 0.8 Å, GaO at 1.3 Å, O at 1.9 Å"], "other_endings": [], "bonding": "shortest distance across 1.66 Å (O–P, the film's atom first); contacts within 1.17 times their covalent radii and 0.7 Å of both atoms' shortest: O–P 1.4 per nm² at 1.66 Å, O–In 4.1 per nm² at 2.07–2.34 Å, Ga–P 2.7 per nm² at 2.39–2.40 Å, Ga–In 1.4 per nm² at 2.60 Å", "structure": {"cell_A": [[0.0, 5.886, 0.0], [-12.486, 0.0, 0.0], [0.0, 0.0, 60.48]], "symbols": "In P In P In P In P In P In P In P In P In P In P In P In P In P In P In P In P In P In P In P In P In P In P In P In P In P In P In P In P In P In P In P In P In P O Ga O Ga O O Ge O O Ga O Ga O O Ga O Ga O O Ge O O Ga O Ga O O Ga O Ga O O Ge O O Ga O Ga O O Ga O Ga O O Ge O O Ga O Ga O O Ga O Ga O O Ge O O Ga O Ga O O Ga O Ga O O Ge O O Ga O Ga O O Ga O Ga O O Ge O O Ga O Ga O O Ga O Ga O O Ge O O Ga O Ga O O Ga O Ga O O Ge O O Ga O Ga O O Ga O Ga O O Ge O O Ga O Ga O O Ga O Ga O O Ge O O Ga O Ga O O Ga O Ga O O Ge O O Ga O Ga O", "substrate_atoms": 66, "positions_from_the_learned_potential_A": [[-8.33, 5.47, 8.45], [-6.24, 4.23, 7.79], [-6.24, 2.93, 10.01], [-8.32, 1.47, 10.11], [-8.32, 5.87, 12.21], [-6.24, 4.38, 12.15], [-6.24, 2.94, 14.25], [-8.32, 1.47, 14.25], [-8.32, 0.0, 16.33], [-6.24, 4.41, 16.33], [-6.24, 2.94, 18.41], [-8.32, 1.47, 18.41], [-8.32, 0.0, 20.49], [-6.24, 4.41, 20.49], [-6.24, 2.94, 22.58], [-8.32, 1.47, 22.58], [-8.38, 5.87, 24.62], [-6.28, 4.45, 24.65], [-6.26, 2.85, 26.59], [-8.32, 1.45, 26.75], [-8.1, 5.64, 28.57], [-6.02, 4.29, 28.67], [-4.16, 5.47, 8.45], [-2.08, 4.23, 7.79], [-2.08, 2.93, 10.01], [-4.16, 1.47, 10.11], [-4.16, 5.87, 12.21], [-2.08, 4.38, 12.15], [-2.08, 2.94, 14.25], [-4.16, 1.47, 14.25], [-4.16, 0.0, 16.33], [-2.08, 4.41, 16.33], [-2.08, 2.94, 18.41], [-4.16, 1.47, 18.41], [-4.16, 0.0, 20.49], [-2.08, 4.41, 20.49], [-2.08, 2.94, 22.58], [-4.16, 1.47, 22.58], [-4.12, 5.78, 24.52], [-2.01, 4.4, 24.69], [-2.1, 2.98, 26.81], [-4.13, 1.59, 26.4], [-4.35, 0.18, 28.34], [-2.46, 4.47, 28.92], [-0.0, 5.47, 8.45], [-10.41, 4.23, 7.79], [-10.4, 2.93, 10.01], [-12.48, 1.47, 10.11], [-12.48, 5.87, 12.21], [-10.4, 4.38, 12.15], [-10.41, 2.94, 14.25], [0.0, 1.47, 14.25], [0.0, 0.0, 16.33], [-10.41, 4.41, 16.33], [-10.41, 2.94, 18.41], [0.0, 1.47, 18.41], [0.0, 0.0, 20.49], [-10.41, 4.41, 20.49], [-10.41, 2.94, 22.58], [0.0, 1.47, 22.58], [-12.48, 0.07, 24.69], [-10.45, 4.39, 24.73], [-10.43, 2.86, 26.78], [-0.05, 1.43, 26.9], [-0.04, 5.41, 28.63], [-10.13, 4.32, 28.95], [-6.39, 1.22, 52.69], [-7.91, 1.23, 51.7], [-9.88, 1.23, 52.0], [-11.06, 2.7, 51.8], [-7.78, 2.7, 50.61], [-5.48, 1.23, 49.96], [-6.48, 2.7, 49.2], [-7.53, 1.23, 48.57], [-5.65, 2.71, 47.54], [-8.46, 1.22, 47.02], [-9.51, 2.68, 46.86], [-5.19, 1.23, 46.42], [-7.19, 1.23, 45.65], [-11.24, 1.23, 45.07], [-7.0, 2.71, 44.3], [-8.92, 2.73, 43.86], [-9.97, 1.26, 43.7], [-6.54, 1.23, 43.17], [-10.86, 1.24, 42.07], [-5.74, 1.24, 41.52], [-6.87, 2.7, 40.96], [-11.19, 2.71, 39.86], [-7.76, 2.69, 39.34], [-8.81, 1.21, 39.18], [-10.74, 1.23, 38.74], [-6.49, 2.71, 37.96], [-10.55, 2.7, 37.39], [-6.3, 1.23, 36.61], [-8.22, 1.26, 36.18], [-9.28, 2.73, 36.01], [-5.94, 2.7, 35.44], [-10.1, 2.71, 34.37], [-5.11, 5.64, 33.84], [-6.11, 1.23, 33.05], [-10.19, 1.27, 32.12], [-6.74, 1.32, 31.25], [-7.97, 2.69, 31.06], [-10.19, 2.78, 30.99], [-5.16, 1.19, 30.15], [-0.15, 2.69, 52.69], [-1.66, 2.7, 51.7], [-3.64, 2.7, 52.0], [-4.82, 4.17, 51.8], [-1.54, 4.17, 50.61], [-11.72, 2.7, 49.96], [-0.24, 4.17, 49.2], [-1.28, 2.7, 48.57], [-11.89, 4.18, 47.54], [-2.21, 2.69, 47.02], [-3.27, 4.16, 46.86], [-11.43, 2.7, 46.42], [-0.94, 2.71, 45.65], [-5.0, 2.7, 45.07], [-0.75, 4.18, 44.3], [-2.68, 4.2, 43.86], [-3.73, 2.73, 43.7], [-0.3, 2.7, 43.17], [-4.62, 2.71, 42.07], [-11.99, 2.71, 41.52], [-0.63, 4.18, 40.96], [-4.95, 4.18, 39.86], [-1.52, 4.16, 39.34], [-2.57, 2.68, 39.18], [-4.49, 2.7, 38.74], [-0.25, 4.18, 37.96], [-4.3, 4.17, 37.39], [-0.06, 2.71, 36.61], [-1.98, 2.73, 36.18], [-3.04, 4.2, 36.01], [-12.08, 4.17, 35.46], [-4.01, 4.18, 34.42], [-11.2, 1.25, 33.85], [-12.28, 2.67, 33.21], [-4.21, 2.8, 32.21], [-0.7, 2.69, 31.56], [-1.85, 4.09, 31.92], [-3.61, 4.15, 31.09], [-11.94, 2.75, 30.3], [-6.39, 4.16, 52.69], [-7.91, 4.17, 51.7], [-9.88, 4.17, 52.0], [-11.06, 5.65, 51.8], [-7.78, 5.64, 50.61], [-5.48, 4.17, 49.96], [-6.48, 5.65, 49.2], [-7.53, 4.17, 48.57], [-5.65, 5.65, 47.54], [-8.46, 4.16, 47.02], [-9.51, 5.63, 46.86], [-5.19, 4.17, 46.42], [-7.19, 4.18, 45.65], [-11.24, 4.17, 45.07], [-7.0, 5.65, 44.3], [-8.92, 5.67, 43.86], [-9.97, 4.2, 43.7], [-6.54, 4.18, 43.17], [-10.86, 4.18, 42.07], [-5.74, 4.18, 41.52], [-6.87, 5.65, 40.96], [-11.19, 5.65, 39.86], [-7.76, 5.63, 39.34], [-8.81, 4.16, 39.18], [-10.74, 4.17, 38.74], [-6.49, 5.65, 37.96], [-10.55, 5.65, 37.39], [-6.3, 4.18, 36.61], [-8.22, 4.2, 36.18], [-9.28, 5.67, 36.01], [-5.92, 5.66, 35.44], [-10.11, 5.67, 34.37], [-5.11, 2.72, 33.84], [-6.23, 4.2, 33.18], [-10.23, 4.2, 32.23], [-7.06, 4.2, 31.52], [-7.84, 5.75, 30.9], [-10.4, 5.64, 31.1], [-5.6, 4.03, 30.26], [-0.15, 5.63, 52.69], [-1.66, 5.64, 51.7], [-3.64, 5.64, 52.0], [-4.82, 1.23, 51.8], [-1.54, 1.23, 50.61], [-11.72, 5.65, 49.96], [-0.24, 1.23, 49.2], [-1.28, 5.64, 48.57], [-11.89, 1.23, 47.54], [-2.21, 5.63, 47.02], [-3.27, 1.21, 46.86], [-11.43, 5.65, 46.42], [-0.94, 5.65, 45.65], [-5.0, 5.65, 45.07], [-0.75, 1.23, 44.3], [-2.68, 1.26, 43.86], [-3.73, 5.67, 43.7], [-0.3, 5.65, 43.17], [-4.62, 5.65, 42.07], [-11.99, 5.65, 41.52], [-0.63, 1.23, 40.96], [-4.95, 1.23, 39.86], [-1.52, 1.22, 39.34], [-2.57, 5.63, 39.18], [-4.49, 5.65, 38.74], [-0.25, 1.23, 37.96], [-4.3, 1.23, 37.39], [-0.06, 5.65, 36.61], [-1.98, 5.67, 36.18], [-3.04, 1.26, 36.01], [-12.06, 1.24, 35.48], [-3.97, 1.24, 34.37], [-11.22, 4.17, 33.86], [-12.29, 5.68, 33.29], [-4.13, 5.54, 32.21], [-0.96, 5.66, 31.88], [-1.94, 1.27, 31.45], [-3.79, 1.24, 31.41], [-12.18, 5.88, 30.6]], "relaxed_positions_A": [[-8.33, 5.47, 8.45], [-6.24, 4.23, 7.79], [-6.24, 2.93, 10.01], [-8.32, 1.47, 10.11], [-8.32, 5.87, 12.21], [-6.24, 4.38, 12.15], [-6.24, 2.94, 14.25], [-8.32, 1.47, 14.25], [-8.32, 0.0, 16.33], [-6.24, 4.41, 16.33], [-6.24, 2.94, 18.41], [-8.32, 1.47, 18.41], [-8.32, 0.0, 20.49], [-6.24, 4.41, 20.49], [-6.24, 2.94, 22.58], [-8.32, 1.47, 22.58], [-8.37, 5.76, 24.57], [-6.28, 4.37, 24.67], [-6.43, 2.98, 26.82], [-8.3, 1.28, 26.65], [-8.63, 5.96, 28.86], [-6.32, 4.62, 28.83], [-4.16, 5.47, 8.45], [-2.08, 4.23, 7.79], [-2.08, 2.93, 10.01], [-4.16, 1.47, 10.11], [-4.16, 5.87, 12.21], [-2.08, 4.38, 12.15], [-2.08, 2.94, 14.25], [-4.16, 1.47, 14.25], [-4.16, 0.0, 16.33], [-2.08, 4.41, 16.33], [-2.08, 2.94, 18.41], [-4.16, 1.47, 18.41], [-4.16, 0.0, 20.49], [-2.08, 4.41, 20.49], [-2.08, 2.94, 22.58], [-4.16, 1.47, 22.58], [-4.19, 5.82, 24.59], [-2.09, 4.38, 24.71], [-2.08, 2.89, 26.82], [-4.26, 1.71, 26.43], [-4.44, 0.25, 28.35], [-2.53, 4.53, 28.94], [-0.0, 5.47, 8.45], [-10.41, 4.23, 7.79], [-10.4, 2.93, 10.01], [-12.48, 1.47, 10.11], [-12.48, 5.87, 12.21], [-10.4, 4.38, 12.15], [-10.41, 2.94, 14.25], [0.0, 1.47, 14.25], [0.0, 0.0, 16.33], [-10.41, 4.41, 16.33], [-10.41, 2.94, 18.41], [0.0, 1.47, 18.41], [0.0, 0.0, 20.49], [-10.41, 4.41, 20.49], [-10.41, 2.94, 22.58], [0.0, 1.47, 22.58], [-12.54, 0.02, 24.69], [-10.49, 4.33, 24.7], [-10.5, 2.55, 26.59], [-0.13, 1.19, 26.96], [0.1, 4.95, 28.87], [-10.08, 3.88, 28.65], [-6.22, 1.48, 52.7], [-7.74, 1.49, 51.7], [-9.71, 1.49, 52.01], [-10.89, 2.96, 51.81], [-7.61, 2.96, 50.62], [-5.31, 1.49, 49.97], [-6.31, 2.96, 49.21], [-7.36, 1.49, 48.58], [-5.48, 2.97, 47.55], [-8.29, 1.48, 47.03], [-9.34, 2.95, 46.87], [-5.02, 1.49, 46.43], [-7.02, 1.49, 45.65], [-11.08, 1.49, 45.08], [-6.83, 2.97, 44.3], [-8.75, 2.99, 43.87], [-9.81, 1.52, 43.7], [-6.37, 1.49, 43.18], [-10.69, 1.5, 42.08], [-5.58, 1.5, 41.53], [-6.7, 2.97, 40.97], [-11.02, 2.97, 39.87], [-7.59, 2.95, 39.35], [-8.65, 1.47, 39.19], [-10.57, 1.49, 38.75], [-6.32, 2.97, 37.97], [-10.38, 2.96, 37.4], [-6.13, 1.49, 36.62], [-8.06, 1.52, 36.19], [-9.11, 2.99, 36.02], [-5.72, 2.94, 35.51], [-9.98, 3.02, 34.4], [-4.95, 5.85, 33.86], [-5.92, 1.46, 33.17], [-10.28, 1.68, 32.16], [-6.64, 1.41, 31.37], [-7.8, 2.79, 31.21], [-10.39, 3.1, 30.9], [-5.08, 1.37, 30.18], [0.02, 2.95, 52.7], [-1.5, 2.96, 51.7], [-3.47, 2.96, 52.01], [-4.65, 4.43, 51.81], [-1.37, 4.43, 50.62], [-11.55, 2.96, 49.97], [-0.07, 4.43, 49.21], [-1.12, 2.96, 48.58], [-11.72, 4.44, 47.55], [-2.05, 2.95, 47.03], [-3.1, 4.42, 46.87], [-11.27, 2.96, 46.43], [-0.77, 2.97, 45.65], [-4.83, 2.96, 45.08], [-0.59, 4.44, 44.3], [-2.51, 4.46, 43.87], [-3.56, 2.99, 43.7], [-0.13, 2.96, 43.18], [-4.45, 2.97, 42.08], [-11.82, 2.97, 41.53], [-0.46, 4.44, 40.97], [-4.78, 4.44, 39.87], [-1.35, 4.42, 39.35], [-2.4, 2.95, 39.19], [-4.33, 2.96, 38.75], [-0.08, 4.44, 37.97], [-4.14, 4.43, 37.4], [0.11, 2.97, 36.62], [-1.81, 2.99, 36.19], [-2.87, 4.46, 36.02], [-11.9, 4.46, 35.5], [-3.81, 4.41, 34.45], [-11.09, 1.56, 33.85], [-12.23, 3.0, 33.33], [-4.05, 2.99, 32.22], [-0.81, 2.99, 31.81], [-1.79, 4.5, 32.0], [-3.52, 4.37, 31.1], [-12.22, 3.21, 30.42], [-6.22, 4.42, 52.7], [-7.74, 4.43, 51.7], [-9.71, 4.43, 52.01], [-10.89, 5.91, 51.81], [-7.61, 5.9, 50.62], [-5.31, 4.43, 49.97], [-6.31, 5.91, 49.21], [-7.36, 4.43, 48.58], [-5.48, 5.91, 47.55], [-8.29, 4.42, 47.03], [-9.34, 5.89, 46.87], [-5.02, 4.44, 46.43], [-7.02, 4.44, 45.65], [-11.08, 4.43, 45.08], [-6.83, 5.91, 44.3], [-8.75, 5.93, 43.87], [-9.81, 4.46, 43.7], [-6.37, 4.44, 43.18], [-10.69, 4.44, 42.08], [-5.58, 4.44, 41.53], [-6.7, 5.91, 40.97], [-11.02, 5.91, 39.87], [-7.59, 5.89, 39.35], [-8.65, 4.42, 39.19], [-10.57, 4.44, 38.75], [-6.32, 5.91, 37.97], [-10.38, 5.91, 37.4], [-6.13, 4.44, 36.62], [-8.06, 4.46, 36.19], [-9.11, 5.93, 36.02], [-5.74, 5.91, 35.49], [-9.96, 5.96, 34.38], [-4.92, 2.93, 33.88], [-6.02, 4.36, 33.31], [-10.23, 4.52, 32.15], [-6.96, 4.28, 31.71], [-7.75, 5.87, 31.53], [-9.96, 6.09, 31.09], [-5.64, 4.25, 30.29], [0.02, 5.89, 52.7], [-1.5, 5.9, 51.7], [-3.47, 5.9, 52.01], [-4.65, 1.49, 51.81], [-1.37, 1.49, 50.62], [-11.55, 5.91, 49.97], [-0.07, 1.49, 49.21], [-1.12, 5.9, 48.58], [-11.72, 1.49, 47.55], [-2.05, 5.89, 47.03], [-3.1, 1.47, 46.87], [-11.27, 5.91, 46.43], [-0.77, 5.91, 45.65], [-4.83, 5.91, 45.08], [-0.59, 1.49, 44.3], [-2.51, 1.52, 43.87], [-3.56, 5.93, 43.7], [-0.13, 5.91, 43.18], [-4.45, 5.91, 42.08], [-11.82, 5.91, 41.53], [-0.46, 1.49, 40.97], [-4.78, 1.49, 39.87], [-1.35, 1.48, 39.35], [-2.4, 5.89, 39.19], [-4.33, 5.91, 38.75], [-0.08, 1.49, 37.97], [-4.14, 1.49, 37.4], [0.11, 5.91, 36.62], [-1.81, 5.93, 36.19], [-2.87, 1.52, 36.02], [-11.89, 1.51, 35.52], [-3.77, 1.46, 34.4], [-11.09, 4.49, 33.83], [-12.2, 5.98, 33.33], [-4.11, 5.76, 32.2], [-0.68, 5.92, 31.76], [-1.84, 1.48, 31.52], [-3.68, 1.43, 31.39], [-11.9, 6.13, 30.51]], "largest_force_eV_per_A": 0.076}, "run_times": ["structure search with the learned potential PET-MAD and D3 (222 atoms): 474 s on 16 vCPUs (Intel Xeon).", "r²SCAN+rVV10 potentials and edges of a bulk crystal in our DFT code, 2 runs (2 to 13 atoms): 10 to 13 s each on 16 vCPUs (Intel Xeon).", "HSE06 band edges of a bulk crystal in our DFT code, 2 runs (2 to 13 atoms): 13 to 19 s each on 16 vCPUs (Intel Xeon).", "r²SCAN+rVV10 relaxation of a slab in our DFT code, 3 runs (66 to 222 atoms): 77 to 3,787 s each on 16 vCPUs (AMD EPYC).", "r²SCAN+rVV10 single point of a slab in our DFT code, 3 runs (66 to 222 atoms): 37 to 350 s each on 16 vCPUs (AMD EPYC, Intel Xeon)."]}